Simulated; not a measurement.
{"formula": "SrPt2Al", "space_group": "R-3m", "property": "plasma frequency and Fermi velocity", "method": {"name": "r²SCAN", "program": "The DFT code and BoltzTraP2 26.3.1", "known_error": "In our tests on 28 metals, its plasma frequencies missed the measured ones by 13% in the median and were mostly too high, most of all in the magnets Fe and FeSn, at 1.7 and 2.6 times the measured."}, "notes": ["BoltzTraP2 interpolated the bands from 1887 irreducible k-points. The sums over the Fermi surface are at 300 K, without spin–orbit coupling. The plasma frequency is Drude's, unscreened. All electrons are taken to have one mean free path λ, which isn't calculated. Correlations that make electrons heavier are left out."], "structure": {"cell": {"a": 5.726, "c": 24.248}, "sites": [["Sr", "3a", 0, 0, 0], ["Sr", "6c", 0, 0, 0.1395], ["Pt", "18h", 0.1661, 0.8339, 0.4127], ["Al", "3b", 0, 0, 0.5], ["Al", "6c", 0, 0, 0.3329]], "relaxed_in": "r²SCAN", "starting_structure": "a guess, made by putting other elements into another crystal's structure, and relaxing or resizing it with learned potentials"}, "values": {"plasma_frequency_eV": 4.25, "rms_fermi_velocity_1e5_m_per_s": 5.77, "resistivity_times_mean_free_path_1e-16_ohm_m2": 16.9, "lowest_plasma_frequency_eV": 3.38, "highest_plasma_frequency_eV": 5.6, "resistivity_times_mean_free_path_along_best_axis_1e-16_ohm_m2": 10.3, "resistivity_times_mean_free_path_along_worst_axis_1e-16_ohm_m2": 24.8}, "ground_state": {"method": "r²SCAN", "program": "dft", "energy_above_hull_meV_per_atom": 6, "magnetic_order": "none"}, "notes_on_the_results": {"notes": ["The plasma frequency is 3.38 eV in the ab plane and 5.60 along c, with a root mean square of 4.25. On their own k-mesh, these sums have 0.40 states per eV and atom at the Fermi level.", "The resistivity times λ is 24.8 × 10⁻¹⁶ Ω m² in the ab plane and 10.3 along c, with a harmonic mean of 16.9."]}, "run_times": {"this_property": ["r²SCAN single point with band energies (12 atoms, 196 k-points, bands at 40 k-points): 23 s on 4 vCPUs (AMD EPYC).", "r²SCAN single point with band energies, 7 runs (12 atoms, 196 k-points): from 13 s (bands at 133 k-points) to 27 s (bands at 320 k-points) on 16 vCPUs (AMD EPYC), summing to 2.6 min.", "BoltzTraP2, band interpolation and Boltzmann transport, 4 runs (12 atoms, 7 bands): from 5 s (40 irreducible k-points) to 24 s (1,887 irreducible k-points) on 4 vCPUs (AMD EPYC), summing to 46 s.", "Together these used 47 vCPU-minutes."]}}